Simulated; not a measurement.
{"formula": "RaSr2S3", "space_group": "P-3m1", "property": "band gap", "method": {"name": "HSE06, without phonons or spin–orbit coupling, but for the values that name the coupling", "program": "dft", "known_error": "In our tests on 150 semiconductors to which it gave 1 to 4 eV, HSE06 missed the measured gap by 0.3 eV on average, and was up to about 1 eV too narrow in ionic ones."}, "notes": ["The change that spin–orbit coupling makes to the gap is from HSE06 made self-consistent with it.", "The remaining notes are on the crystal's structure and ground state.", "Nearly all the compounds of Ra from which the hull is built are copies of like elements' compounds, so a missing competing phase is likelier than usual."], "structure": {"cell": {"a": 4.375, "c": 10.809}, "sites": [["Ra", "1a", 0, 0, 0], ["Sr", "2d", "1/3", "2/3", 0.343], ["S", "1b", 0, 0, 0.5], ["S", "2d", "1/3", "2/3", 0.8136]], "relaxed_in": "r²SCAN+rVV10", "starting_structure": "a guess, made by putting other elements into another crystal's structure, with its cell estimated from like compounds, by learned potentials and a fit to DFT's volumes"}, "values": {"band_gap_eV": 3.25, "gap_type": "indirect", "valence_top_at": "Γ", "conduction_bottom_at": "M", "least_direct_gap_eV": 3.59, "least_direct_gap_at": "M", "band_gap_with_spin_orbit_eV": 3.21, "least_direct_gap_with_spin_orbit_eV": 3.49}, "ground_state": {"method": "r²SCAN+rVV10", "program": "dft", "energy_above_hull_meV_per_atom": 25, "band_gap_eV": 2.66, "band_gap_with_spin_orbit_eV": 2.62, "magnetic_order": "none"}, "run_times": {"this_property": ["HSE06 single point with band energies (6 atoms, 81 k-points, bands at 3 k-points): 15 s on 16 vCPUs (Intel Xeon).", "HSE06 single point (6 atoms, 36 k-points): 7 s on 16 vCPUs (Intel Xeon).", "HSE06+SOC single point (6 atoms, 36 k-points): 16 min on 16 vCPUs (Intel Xeon).", "Together these used 4.3 vCPU-hours."]}}